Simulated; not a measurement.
{"property": "cleavage with guests", "host": "Co", "host_structure": "hcp", "plane": "(0 0 0 1)", "guest": "Ga on Co sites", "coverage": "4.78 per nm², which is 1 in 4 of the plane's own cells", "series": ["The cleavage of hcp Co on (0 0 0 1), with guests on Co sites, 1 in 4 cells", "The cleavage of hcp Co on (0 0 0 1), with Ga on Co sites"], "definition": "The guests lie in an ordered sheet at the cut. The work of separation is the energy to part the crystal at a cut, per unit area, and so is the sum of the two new faces' energies. The rigid one moves the two sides apart with no atom relaxed, and the traction is its slope with the opening. The relaxed work's change for each guest is the guest's energy on the new face less that in the crystal, which is the segregation energy in Rice and Wang's theory of embrittlement. A negative one weakens the crystal. The number of guests is fixed, as in a fast fracture, and every cell is neutral. The relaxed work takes them from their lowest form in the crystal to their lowest on a face, and the rigid one parts the crystal as it has relaxed around them. The rigid values are those of one cut. The cut one layer further along, or one that leaves the guests on the other half, can be weaker. Other defects of the same atoms in the crystal, such as an interstitial guest beside a vacancy, weren't searched, and may be lower. The z axis is the plane's normal, so a slab's upper face is (0 0 0 1).", "method": "PBEsol in VASP 6.6.1 (a patched build), on 32 sites that are 15.9 Å thick, in a cell of 4.91 × 4.91 Å at 60°, with about 12.5 Å of vacuum once they're apart. The learned potential PET-OMat ranked the plane's cuts, of which PBEsol's lowest was taken, and searched the clean faces for a reconstruction in this cell. It then relaxed the guest from the faces' outermost Co sites, and from each sort of Co site in the crystal, in 22 relaxations. PBEsol relaxed the lowest forms, and every value and structure here is DFT's. In the crystal the plane's lattice and the cell's lean were held, and its height relaxed on the coarser mesh, so the traction at no opening isn't quite zero. The guest was given no moment of its own in its relaxations. Proposed forms in which a layer peels off, or a whole dense plane of a clean face slides onto other sites, were left out, since in a metastable crystal they begin another phase. The slab's middle, with 8 of its atoms, was held as in the crystal. The rest was relaxed on 36 k-points, and the energy is on 81 k-points, with Methfessel–Paxton smearing of 0.16 eV and, where its faces differ, a dipole correction. A relaxation had that only if the slab has a gap and its two vacuum levels differ by over 1 eV. The closed cell has the same points in the plane, and its cut was opened by lengthening its third vector, with fewer points along that as it opens, which can move the curve's tail by up to 3% of the work. All values are from plane waves to 600 eV and the PAW datasets Co_sv_GW and Ga_h. Stresses were corrected for the basis's Pulay stress. The runs had collinear spin, from a ferromagnetic start. r²SCAN, RPBE and r²SCAN+rVV10 repeated the key energies, and the traction at PBEsol's peak, as single points on its structures, strained to their own lattices, but for r²SCAN+rVV10, which is on r²SCAN's. The other functionals had the starting moments of PBEsol's magnetic states, and tried no others. Bader's charges are from critic2. Neighbours are listed out to 2.98 Å, or to 1.22 times the nearest one's distance if that is more, and gaps are those on the k-mesh. There is no spin–orbit coupling, zero-point motion or temperature.", "known_errors": "On the cases calculated so far, the main method missed its check against published measurements, most of them taken from abstracts or at second hand: against solutes' measured enthalpies of segregation to elements' surfaces, the sign was right in 63 of 69. The size was off by 85% (0.33 eV) at the median of 30, and typically 1.7 times the measured one, and the order was right in 87% of the pairs whose measurements differ by over 30%. In a few tests, a finer k-mesh, a thicker slab or single points in a second code, our DFT code, moved a guest's change in the relaxed work by about 0.01 eV, or under 1% of its cell's work. A harder search of 9 random cases moved none by over 0.01 eV. Those forms are included, but a face, or a guest on a site, may have a lower one too. The changes in the rigid work and the traction depend far more on the guest's form, and on how it lies to the cut: with N in AlN, two equally low forms give the first as 0.0 and −1.0 eV. r²SCAN overstates ferromagnetic metals' moments, so PBEsol is the main method here.", "change_in_the_relaxed_work_eV_per_guest": {"PBEsol": -0.95, "r2SCAN": -0.97, "RPBE": -0.94, "r2SCAN+rVV10": -0.99}, "agreement_on_that_change": "The methods agree on the sign. They span 0.05 eV, or 5% of their mean size.", "change_in_the_relaxed_work_percent": {"PBEsol": -14.4, "r2SCAN": -16.8, "RPBE": -18.0, "r2SCAN+rVV10": -14.7}, "change_in_the_rigid_work_eV_per_guest": {"PBEsol": -0.82, "r2SCAN": -0.89, "RPBE": -0.81, "r2SCAN+rVV10": -0.9}, "change_in_the_peak_traction_percent": {"PBEsol": -10.1, "r2SCAN": -13.9, "RPBE": -12.5, "r2SCAN+rVV10": -13.2}, "agreement_on_the_traction's_change": "The methods agree on the sign. They span 3.8 percentage points, or 31% of their mean size.", "relaxed_work_of_separation_J_per_m2": {"with_guests": {"PBEsol": 4.34, "r2SCAN": 3.65, "RPBE": 3.11, "r2SCAN+rVV10": 4.33}, "clean": {"PBEsol": 5.07, "r2SCAN": 4.38, "RPBE": 3.8, "r2SCAN+rVV10": 5.07}}, "peak_traction_GPa": {"with_guests": {"PBEsol": 32.6, "r2SCAN": 29.9, "RPBE": 25.3, "r2SCAN+rVV10": 32.0}, "clean": {"PBEsol": 36.3, "r2SCAN": 34.7, "RPBE": 28.9, "r2SCAN+rVV10": 36.9}}, "cut": {"bonds_broken_in_the_cell": "12 Co–Co of 2.44 Å", "outermost_atoms": "4 Co on both faces", "gap_between_its_atomic_planes_ang": 1.98}, "perfect_crystal_PBEsol": {"space_group": "P6_3/mmc (194)", "conventional_cell_to_which_the_indices_refer": {"a_ang": 2.457, "c_ang": 3.969, "gamma": 120.0}, "atoms": [{"element": "Co", "neighbours_ang": "6 Co at 2.439, 6 Co at 2.457", "bader_charge_e": 0.0, "moment_muB": 1.64}]}, "guest_in_the_crystal_PBEsol": {"distance_from_the_cut's_middle_ang": 1.02, "neighbours_ang": "6 Co at 2.457, 6 Co at 2.494", "bader_charge_e": 0.29, "moment_muB": -0.05, "expansion_along_the_normal_ang": 0.08, "starts_on_the_coarser_mesh": [{"start": "one of the search's", "ended": "as the one given"}], "structure": {"cell_ang": [[4.915, 0.0, 0.0], [2.457, 4.256, 0.0], [0.0, 0.0, 15.955]], "atoms_ang": ["Co -1.229 -0.717 1.049", "Co -1.229 0.709 3.022", "Co -1.229 -0.711 4.997", "Co -1.229 0.709 6.981", "Co -1.229 -0.711 8.964", "Co -1.229 0.709 10.939", "Co -1.229 -0.717 12.912", "Co 0.007 1.423 1.049", "Co 0.001 2.837 3.002", "Co 0.001 1.419 4.997", "Co -0.001 2.838 6.981", "Co 0.001 1.419 8.964", "Co 0.001 2.837 10.959", "Co 0.007 1.423 12.912", "Co 0.003 2.836 14.958", "Co 1.229 -0.709 0.999", "Co 1.229 0.711 3.002", "Co 1.229 -0.709 5.002", "Co 1.229 0.708 6.981", "Co 1.229 -0.709 8.959", "Co 1.229 0.711 10.959", "Co 1.229 -0.709 12.962", "Co 1.229 0.712 14.958", "Co 2.451 1.423 1.049", "Co 2.456 2.837 3.002", "Co 2.456 1.419 4.997", "Co 2.458 2.838 6.981", "Co 2.456 1.419 8.964", "Co 2.456 2.837 10.959", "Co 2.451 1.423 12.912", "Co 2.455 2.836 14.958", "Ga -1.229 0.709 14.958"]}}, "guest_on_a_face_PBEsol": {"face": "upper", "height_over_the_host's_outermost_atom_ang": 0.36, "neighbours_ang": "6 Co at 2.483, 3 Co at 2.685", "bader_charge_e": 0.17, "moment_muB": -0.04, "work_function_eV": {"upper_face": 4.88, "lower_face": 5.14}, "moment_muB_per_cell": 49.06, "starts_on_the_coarser_mesh": [{"start": "one of the search's", "ended": "as the one given"}], "structure": {"cell_ang": [[4.915, 0.0, 0.0], [2.457, 4.256, 0.0], [0.0, 0.0, 26.4]], "atoms_ang": ["Co -1.229 -0.709 6.296", "Co -1.229 0.709 8.226", "Co -1.229 -0.708 10.234", "Co -1.229 0.709 12.203", "Co -1.229 -0.709 14.188", "Co -1.229 0.709 16.155", "Co -1.229 -0.698 18.149", "Co 0.000 1.419 6.296", "Co -0.001 2.838 8.224", "Co -0.001 1.418 10.234", "Co -0.001 2.838 12.203", "Co -0.001 1.419 14.188", "Co 0.007 2.833 16.175", "Co -0.010 1.413 18.149", "Co 0.000 2.837 20.080", "Co 1.228 -0.709 6.297", "Co 1.228 0.709 8.224", "Co 1.228 -0.709 10.233", "Co 1.228 0.709 12.203", "Co 1.228 -0.709 14.188", "Co 1.228 0.718 16.175", "Co 1.228 -0.709 18.139", "Co 1.228 0.710 20.080", "Co 2.457 1.419 6.296", "Co 2.457 2.838 8.224", "Co 2.458 1.418 10.234", "Co 2.457 2.838 12.203", "Co 2.457 1.419 14.188", "Co 2.449 2.833 16.175", "Co 2.467 1.413 18.149", "Co 2.456 2.837 20.080", "Ga -1.229 0.709 20.436"]}}, "clean_slab_PBEsol": {"work_function_eV": 5.13, "moment_muB_per_cell": 51.3, "largest_move_from_the_crystal's_sites_ang": 0.04}, "rigid_opening_with_guests_PBEsol": {"columns": ["opening_ang", "energy_J_per_m2", "traction_GPa", "largest_moment_muB"], "rows": ["0 | 0.0 | 0.31 | 1.65", "0.25 | 0.387 | 25.9 | 1.7", "0.45 | 0.985 | 32.2 | 1.73", "0.52 | 1.212 | 32.6 | 1.74", "0.65 | 1.633 | 31.6 | 1.75", "0.9 | 2.375 | 26.8 | 1.76", "1.4 | 3.436 | 15.6 | 1.77", "2.2 | 4.217 | 5.1 | 1.77", "apart | 4.521 | – | 1.76"]}, "rigid_opening_clean_PBEsol": {"columns": ["opening_ang", "energy_J_per_m2", "traction_GPa", "largest_moment_muB"], "rows": ["0 | 0.0 | -0.28 | 1.64", "0.25 | 0.416 | 28.7 | 1.7", "0.45 | 1.076 | 35.7 | 1.74", "0.54 | 1.403 | 36.3 | 1.75", "0.65 | 1.801 | 35.6 | 1.76", "0.9 | 2.638 | 30.7 | 1.77", "1.4 | 3.866 | 18.5 | 1.77", "2.2 | 4.782 | 6.15 | 1.76", "apart | 5.146 | – | 1.75"]}, "run_times": ["PBEsol relaxation of the crystal, in VASP (2 atoms): 621 s on 16 vCPUs (AMD EPYC).", "a search of cuts and their faces on the learned potential PET-OMat (8 atoms): 59 s on 16 vCPUs (Intel Xeon).", "PBEsol relaxation of a slab, in VASP (8 atoms): 302 s on 16 vCPUs (AMD EPYC).", "PBEsol relaxation of a slab, from a shake, in VASP (8 atoms): 1,439 s on 16 vCPUs (AMD EPYC).", "a search of faces in a wider cell on the learned potential PET-OMat (32 atoms): 174 s on 16 vCPUs (AMD EPYC).", "PBEsol relaxation of a slab, in VASP, 2 runs (32 atoms): 1,550 to 3,899 s each on 32 vCPUs (AMD EPYC).", "PBEsol relaxation of a slab, from a shake, in VASP (32 atoms): 11,668 s on 32 vCPUs (AMD EPYC).", "a search of a guest's sites on the learned potential PET-OMat (32 atoms): 54 s on 16 vCPUs (Intel Xeon).", "PBEsol single point of the closed cell, in VASP, 3 runs (32 atoms): 987 to 1,815 s each on 32 vCPUs (AMD EPYC, Intel Xeon).", "PBEsol single point of a slab, in VASP, 4 runs (32 atoms): 1,635 to 2,873 s each on 32 vCPUs (AMD EPYC).", "PBEsol single point of a partly opened cut, in VASP, 14 runs (32 atoms): 1,065 to 2,284 s each on 32 vCPUs (AMD EPYC, Intel Xeon).", "r²SCAN relaxation of the crystal, in VASP (2 atoms): 538 s on 16 vCPUs (AMD EPYC).", "r²SCAN single point of the closed cell, in VASP, 2 runs (32 atoms): 1,432 to 4,718 s each on 32 vCPUs (AMD EPYC).", "r²SCAN single point of a slab, in VASP, 4 runs (32 atoms): 1,884 to 3,769 s each on 32 vCPUs (AMD EPYC, Intel Xeon).", "r²SCAN single point of a partly opened cut, in VASP, 2 runs (32 atoms): 2,935 to 3,144 s each on 32 vCPUs (AMD EPYC, Intel Xeon).", "RPBE relaxation of the crystal, in VASP (2 atoms): 219 s on 16 vCPUs (AMD EPYC).", "RPBE single point of the closed cell, in VASP, 2 runs (32 atoms): 1,320 to 1,368 s each on 32 vCPUs (AMD EPYC, Intel Xeon).", "RPBE single point of a slab, in VASP, 4 runs (32 atoms): 1,266 to 2,695 s each on 32 vCPUs (AMD EPYC, Intel Xeon).", "RPBE single point of a partly opened cut, in VASP, 2 runs (32 atoms): 1,412 to 1,992 s each on 32 vCPUs (AMD EPYC, Intel Xeon).", "r²SCAN+rVV10 single point of the closed cell, in VASP, 2 runs (32 atoms): 2,152 to 3,065 s each on 32 vCPUs (AMD EPYC, Intel Xeon).", "r²SCAN+rVV10 single point of a slab, in VASP, 4 runs (32 atoms): 2,270 to 4,302 s each on 32 vCPUs (AMD EPYC, Intel Xeon).", "r²SCAN+rVV10 single point of a partly opened cut, in VASP, 2 runs (32 atoms): 3,358 to 4,312 s each on 32 vCPUs (AMD EPYC).", "PBEsol relaxation of the crystal with its guest, in VASP (32 atoms): 3,264 s on 32 vCPUs (AMD EPYC)."]}